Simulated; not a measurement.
{"formula": "Ce4CuOS6", "space_group": "P6_3mc", "property": "band gap", "method": {"name": "HSE06, without phonons or spin–orbit coupling", "program": "dft", "known_error": "We have no test on such magnets, and in our tests on 44 magnetic insulators of 3d metals HSE06 missed the measured gap by 0.7 eV on average."}, "notes": ["HSE06's band edges were sought on its k-mesh, at points where the ground state's bands lie at or near their edges, and where its own levels pointed to a narrower gap. So a place that symmetry doesn't fix is usually taken from those bands, and is only rough.", "Coordinates of k are in the reciprocal axes of the conventional cell.", "The remaining notes are on the crystal's structure and ground state.", "r²SCAN leaves the 4f electron of trivalent Ce at the Fermi level, which can make an insulator a metal. A partly filled 4f shell has several states in r²SCAN, and a calculation can end in one that is up to 0.1 eV per atom above the lowest.", "r²SCAN can give a metal moments that are too large, or that the real one lacks, and can choose the wrong order."], "caution": "The crystal's structure or ground state is in some doubt; see the notes after the results.", "values": {"band_gap_eV": 0.28, "gap_type": "direct", "valence_top_at": "near k = (0.33, 0.33, 0.42)", "conduction_bottom_at": "near k = (0.33, 0.33, 0.42)", "least_direct_gap_eV": 0.28, "sizes_of_the_largest_moments_within_atomic_spheres_μB": {"Ce": 0.92, "Cu": 0.16}}, "structure": {"cell": {"a": 9.228, "c": 6.897}, "sites": [["Ce", "2b", "1/3", "2/3", 0], ["Ce", "6c", 0.1941, 0.8059, 0.4624], ["Cu", "2a", 0, 0, 0.1209], ["O", "2b", "1/3", "2/3", 0.346], ["S", "6c", 0.136, 0.864, 0.069], ["S", "6c", 0.4671, 0.5329, 0.7397]], "relaxed_in": "r²SCAN", "starting_structure": "a guess, made by putting other elements into another crystal's structure, and relaxing or resizing it with learned potentials"}, "ground_state": {"method": "r²SCAN", "program": "dft", "energy_above_hull_meV_per_atom": 0, "band_gap_eV": 0.0, "magnetic_order": "ferromagnetic", "kind_of_order_is_decided_in_this_method": false}, "notes_on_the_results": {"notes": ["Both edges belong to the majority spin.", "The remaining notes are on the crystal's structure and ground state.", "The magnetic order is undecided, since a search that included doubled cells couldn't be completed, and an order in one may lie lower. Within the cell too, the lowest states are too close to rank with confidence.", "A distortion to a lower symmetry shifts atoms by up to 0.02 Å, which is averaged out in the structure that is given.", "The ground state's Fermi level lies less than 0.1 eV below a gap of about 0.5 eV, with 2 holes between them for every 24 atoms."]}, "run_times": {"this_property": ["HSE06 single point with band energies, with its SCF unconverged, 4 runs (24 atoms, 36 k-points, spin-polarised): from 3.2 min to 7.5 min (both of those: bands at 6 k-points) on 32 vCPUs, summing to 18 min.", "PBEsol+U single point, with its SCF unconverged, 2 runs (24 atoms, 6 k-points, spin-polarised): 4.2 to 8.0 min each on 4 vCPUs (AMD EPYC).", "PBEsol+U single point (24 atoms, 6 k-points, spin-polarised): 12 min on 16 vCPUs (Intel Xeon).", "PBEsol+U single point (24 atoms, 6 k-points, spin-polarised): 37 s on 4 vCPUs (AMD EPYC).", "PBEsol+U search for the lowest filling of the orbitals (24 atoms, 6 k-points, spin-polarised, light settings): 15 min on 4 vCPUs (AMD EPYC).", "HSE06 single point with band energies, 2 runs (24 atoms, 36 k-points, spin-polarised): 36 min (bands at 6 k-points) and 43 min (bands at 20 k-points) on 32 vCPUs (AMD EPYC).", "Together these used 57 vCPU-hours."]}}